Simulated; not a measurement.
{"material": "Fm-3m SnF₃(100) on Pnnm RuSb₂(010)", "family": "junctions of semiconductors and insulators", "design": {"substrate": "RuSb2", "film": "SnF3", "fit": 1}, "method": "One abrupt interface between two stoichiometric slabs in vacuum, at 0 K, with the film strained to the substrate. Indices are on the axes of each space group's standard setting. Each crystal was relaxed beforehand in r²SCAN+rVV10 in VASP. The learned potential PET-MAD ranked its faces and endings, and with D3 chose the arrangement, and but for magnetic metals and some other magnets set the film's thinning and inner displacements and each slab's far face, which DFT holds as they are. r²SCAN+rVV10 in our DFT code (PAW, 480 eV, dipole correction) relaxed up to 6 Å on each side of the interface, and the same atoms of each slab alone, for up to three pairs of endings. The values are those of the pair with the highest work of separation less the cost of its two cuts, which is the potential's less what the bare slabs gain in DFT. Band edges are those of the unstrained bulk crystals in HSE06, plus any spin–orbit shift from r²SCAN in VASP, lined up by the atoms' potentials in each slab's middle, and followed to the interface along any field there.", "check_against_measurements": {"summary": "The valence offsets were compared with published measurements on 103 pairs, whatever face was measured, and the conduction offsets on 40, many of them derived from measured gaps. They were 0.91 and 0.93 eV off (root mean square). Half of the valence offsets were within 0.38 eV, but 19 missed by over 1 eV, and the worst by 3.9 eV. Sorted afterwards, those with a face that is said to be made neutral by a partly filled plane, or with a warning of a field, did no better than predicting no change, and those with a gap of over 6 eV were about 1.2 eV off. The work and the dipole are unchecked. About a fifth of the library was added after this comparison: most of its magnets, ordered alloys and semimetals, every crystal of over 24 atoms, and those with Pr, Nd or a noble gas.", "properties": {"valence offset": {"bar": "missed, with a mean error in a change of 0.92 eV, against a bar of 0.35 and 1.76 for predicting no change", "least_change_taken_as_resolved": "0.95 eV"}, "conduction offset": {"bar": "missed, with a mean error in a change of 0.70 eV, against a bar of 0.35 and 1.42 for predicting no change", "least_change_taken_as_resolved": "0.95 eV"}}}, "known_limit": "Our DFT code often warns that a k-mesh, which is shifted off Γ, lacks the crystal's symmetry. For 107 bulk crystals with that warning, the HSE06 gaps were within 0.1 eV of VASP's. Its effect on the slabs is untested.", "warnings": ["Nothing tests how far the two crystals would react in time, or whether this interface could be grown. Other faces, endings or oxygen contents can give very different values."], "substrate": {"formula": "RuSb2", "space_group": "Pnnm", "lattice_lengths_A": [5.96, 6.696, 3.201], "face": "(010)", "cells_in_the_ending": 1, "outer_planes_before_relaxing": "Sb, Ru at 0.9 Å, Sb at 1.9 Å", "on_the_relaxed_bare_face": "each element's outermost atom lies at a depth of 0.0 Å for Sb and 1.2 Å for Ru", "hse06_gap_eV": 0.52, "r2scan_rvv10_gap_without_spin_orbit_coupling_eV": 0.17, "spin_orbit_coupling_included": true, "bare_ionisation_energy_eV": 5.35, "bare_electron_affinity_eV": 4.83}, "film": {"formula": "SnF3", "space_group": "Fm-3m", "lattice_lengths_A": [8.683, 8.683, 8.683], "face": "(100)", "cells_in_the_ending": 1, "outer_planes_before_relaxing": "F, Sn₂F₄ at 2.0 Å", "on_the_relaxed_bare_face": "each element's outermost atom lies at a depth of 0.0 Å for F and 1.7 Å for Sn", "note": "The lattice lengths are the unstrained crystal's, and the bare levels the strained film's.", "hse06_gap_eV": 3.97, "r2scan_rvv10_gap_without_spin_orbit_coupling_eV": 3.2, "spin_orbit_coupling_included": true, "bare_ionisation_energy_eV": 8.13, "bare_electron_affinity_eV": 4.16}, "fit": "1 cell of SnF₃(100) on 2 of RuSb₂(010), with [01-1] along [100], in 38.2 Å² and 82 atoms; the film is strained by +4.3% and −2.9% in the plane and +0.1% along its normal", "values": {"valence_offset_eV": -1.85, "conduction_offset_eV": 1.6, "work_of_separation_J_per_m2": 0.47, "shortest_distance_across_A": 2.37, "interface_dipole_eV": 0.93, "alignment": "straddling (type I), with the lower conduction edge in RuSb₂ and the higher valence edge in RuSb₂"}, "standard_errors": {}, "definitions": {"valence_offset_eV": "The film's valence edge less the substrate's.", "conduction_offset_eV": "The film's conduction edge less the substrate's.", "work_of_separation_J_per_m2": "The energy to part the interface into two relaxed slabs, with the film still strained.", "shortest_distance_across_A": "The shortest distance between an atom of the substrate and one of the film.", "interface_dipole_eV": "How far joining raises the film's levels against the substrate's, from where a common vacuum level puts them."}, "search": ["the learned potential PET-MAD, with D3's dispersion, relaxed 32 placings, and has a work of separation of 0.54 J/m² for this one", "RuSb₂ ends, before relaxing and in one cell of its face, in Sb, Ru at 0.9 Å, Sb at 1.9 Å", "SnF₃ ends, before relaxing and in one cell of its face, in F, Sn₂F₄ at 2.0 Å"], "other_endings": [], "bonding": "shortest distance across 2.37 Å (F–Ru, the film's atom first); contacts within 1.17 times their covalent radii and 0.7 Å of both atoms' shortest: F–Ru 2.6 per nm² at 2.37 Å", "structure": {"cell_A": [[0.0, 5.96, 0.0], [-6.402, 0.0, 0.0], [0.0, 0.0, 57.6]], "symbols": "Sb Ru Sb Sb Ru Sb Sb Ru Sb Sb Ru Sb Sb Ru Sb Sb Ru Sb Sb Ru Sb Sb Ru Sb Sb Ru Sb Sb Ru Sb Sb Ru Sb Sb Ru Sb Sb Ru Sb Sb Ru Sb F Sn Sn F F F F F F Sn Sn F F F F F F Sn Sn F F F F F F Sn Sn F F F F F F Sn Sn F F F F F", "substrate_atoms": 42, "positions_from_the_learned_potential_A": [[-1.6, 4.1, 6.92], [-3.2, 5.88, 8.06], [-1.6, 1.88, 8.84], [-3.2, 4.86, 10.37], [-1.6, 2.97, 11.28], [-3.2, 1.08, 12.23], [-1.6, 4.06, 13.68], [-3.2, 0.0, 14.63], [-1.6, 1.9, 15.58], [-3.2, 4.87, 17.03], [-1.6, 2.98, 17.98], [-3.2, 1.08, 18.93], [-1.6, 4.06, 20.38], [-3.2, 0.0, 21.33], [-1.6, 1.9, 22.28], [-3.2, 4.87, 23.73], [-1.61, 2.98, 24.68], [-3.2, 1.08, 25.63], [-1.59, 4.09, 27.1], [-3.2, 0.04, 27.97], [-1.6, 1.9, 28.96], [-4.8, 4.1, 6.92], [-6.4, 5.88, 8.06], [-4.8, 1.88, 8.84], [-0.0, 4.86, 10.37], [-4.8, 2.97, 11.28], [0.0, 1.08, 12.23], [-4.8, 4.06, 13.68], [0.0, 0.0, 14.63], [-4.8, 1.9, 15.58], [0.0, 4.87, 17.03], [-4.8, 2.98, 17.98], [0.0, 1.08, 18.93], [-4.8, 4.06, 20.38], [0.0, 0.0, 21.33], [-4.8, 1.9, 22.28], [0.0, 4.87, 23.73], [-4.8, 2.98, 24.68], [-6.4, 1.1, 25.58], [-4.82, 4.09, 27.1], [-0.0, 0.09, 27.9], [-4.81, 1.9, 28.96], [-3.19, 4.56, 50.68], [-3.18, 4.05, 48.84], [-6.36, 0.99, 48.98], [-4.61, 5.41, 48.38], [-1.74, 2.66, 49.02], [-4.64, 2.66, 49.02], [-1.75, 5.4, 48.37], [-3.2, 3.55, 46.91], [-6.36, 1.47, 46.86], [-6.37, 1.5, 44.83], [-3.16, 4.48, 44.83], [-1.38, 2.89, 44.83], [-4.95, 0.11, 44.83], [-1.38, 0.11, 44.83], [-4.95, 2.89, 44.83], [-6.36, 1.5, 42.85], [-3.17, 4.48, 42.47], [-3.16, 4.48, 40.49], [-6.37, 1.5, 40.49], [-4.58, 5.87, 40.49], [-1.74, 3.09, 40.49], [-4.58, 3.09, 40.49], [-1.74, 5.87, 40.49], [-3.16, 4.48, 38.5], [-6.37, 1.5, 38.12], [-6.37, 1.5, 36.14], [-3.16, 4.48, 36.14], [-1.38, 2.89, 36.14], [-4.95, 0.11, 36.14], [-1.38, 0.11, 36.14], [-4.95, 2.89, 36.14], [-6.37, 1.52, 34.14], [-3.14, 5.4, 33.94], [-3.17, 5.13, 31.99], [-6.38, 2.15, 31.93], [-4.53, 0.63, 31.87], [-1.85, 3.66, 32.19], [-4.65, 3.83, 32.2], [-1.64, 0.44, 31.84], [-3.2, 4.96, 30.01]], "relaxed_positions_A": [[-1.6, 4.1, 6.92], [-3.2, 5.88, 8.06], [-1.6, 1.88, 8.84], [-3.2, 4.86, 10.37], [-1.6, 2.97, 11.28], [-3.2, 1.08, 12.23], [-1.6, 4.06, 13.68], [-3.2, 0.0, 14.63], [-1.6, 1.9, 15.58], [-3.2, 4.87, 17.03], [-1.6, 2.98, 17.98], [-3.2, 1.08, 18.93], [-1.6, 4.06, 20.38], [-3.2, 0.0, 21.33], [-1.6, 1.9, 22.28], [-3.2, 4.87, 23.73], [-1.61, 2.99, 24.67], [-3.2, 1.1, 25.63], [-1.6, 4.07, 27.09], [-3.2, 0.06, 27.94], [-1.59, 1.9, 28.99], [-4.8, 4.1, 6.92], [-6.4, 5.88, 8.06], [-4.8, 1.88, 8.84], [-0.0, 4.86, 10.37], [-4.8, 2.97, 11.28], [0.0, 1.08, 12.23], [-4.8, 4.06, 13.68], [0.0, 0.0, 14.63], [-4.8, 1.9, 15.58], [0.0, 4.87, 17.03], [-4.8, 2.98, 17.98], [0.0, 1.08, 18.93], [-4.8, 4.06, 20.38], [0.0, 0.0, 21.33], [-4.8, 1.9, 22.28], [0.0, 4.87, 23.73], [-4.8, 2.99, 24.67], [-6.4, 1.11, 25.6], [-4.81, 4.08, 27.08], [-0.0, 0.07, 27.88], [-4.82, 1.9, 28.98], [-3.18, 4.66, 50.72], [-3.17, 4.15, 48.88], [-6.35, 1.1, 49.03], [-4.6, 5.51, 48.43], [-1.72, 2.76, 49.07], [-4.63, 2.77, 49.07], [-1.74, 5.5, 48.42], [-3.18, 3.66, 46.96], [-6.35, 1.57, 46.9], [-6.35, 1.6, 44.88], [-3.15, 4.58, 44.88], [-1.37, 2.99, 44.88], [-4.93, 0.21, 44.88], [-1.37, 0.21, 44.88], [-4.93, 2.99, 44.88], [-6.35, 1.6, 42.89], [-3.15, 4.58, 42.52], [-3.15, 4.58, 40.53], [-6.35, 1.6, 40.53], [-4.57, 5.97, 40.53], [-1.73, 3.19, 40.53], [-4.57, 3.19, 40.53], [-1.73, 5.97, 40.53], [-3.15, 4.58, 38.55], [-6.35, 1.6, 38.17], [-6.35, 1.6, 36.18], [-3.15, 4.58, 36.18], [-1.37, 2.99, 36.18], [-4.93, 0.21, 36.18], [-1.37, 0.21, 36.18], [-4.93, 2.99, 36.18], [-6.35, 1.62, 34.19], [-3.14, 5.31, 33.99], [-3.17, 5.08, 32.04], [-6.37, 2.11, 31.95], [-4.51, 0.58, 31.97], [-1.87, 3.6, 32.23], [-4.67, 3.8, 32.23], [-1.62, 0.36, 31.92], [-3.2, 4.95, 30.06]], "largest_force_eV_per_A": 0.06}, "run_times": ["structure search with the learned potential PET-MAD and D3 (82 atoms): 235 s on 16 vCPUs (AMD EPYC).", "r²SCAN+rVV10 potentials and edges of a bulk crystal in our DFT code, 2 runs (6 to 8 atoms): 5 s each on 16 vCPUs (AMD EPYC).", "HSE06 band edges of a bulk crystal in our DFT code, 2 runs (6 to 8 atoms): 7 to 38 s each on 16 vCPUs (AMD EPYC, Intel Xeon).", "r²SCAN+rVV10 relaxation of a slab in our DFT code, 3 runs (40 to 82 atoms): 55 to 594 s each on 16 vCPUs (Intel Xeon).", "r²SCAN+rVV10 single point of a slab in our DFT code, 3 runs (40 to 82 atoms): 35 to 147 s each on 16 vCPUs (Intel Xeon)."]}